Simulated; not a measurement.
{"material": "Pnnm OsAs₂(010) on Pbcn CaNb₂O₆(010)", "family": "junctions of semiconductors and insulators", "design": {"substrate": "CaNb2O6", "film": "OsAs2", "fit": 1}, "method": "One abrupt interface between two stoichiometric slabs in vacuum, at 0 K, with the film strained to the substrate. Indices are on the axes of each space group's standard setting. Each crystal was relaxed beforehand in r²SCAN+rVV10 in VASP. The learned potential PET-MAD ranked its faces and endings, and with D3 chose the arrangement, and but for magnetic metals and some other magnets set the film's thinning and inner displacements and each slab's far face, which DFT holds as they are. r²SCAN+rVV10 in our DFT code (PAW, 480 eV, dipole correction) relaxed up to 6 Å on each side of the interface, and the same atoms of each slab alone, for up to three pairs of endings. The values are those of the pair with the highest work of separation less the cost of its two cuts, which is the potential's less what the bare slabs gain in DFT. Band edges are those of the unstrained bulk crystals in HSE06, plus any spin–orbit shift from r²SCAN in VASP, lined up by the atoms' potentials in each slab's middle, and followed to the interface along any field there.", "check_against_measurements": {"summary": "The valence offsets were compared with published measurements on 103 pairs, whatever face was measured, and the conduction offsets on 40, many of them derived from measured gaps. They were 0.91 and 0.93 eV off (root mean square). Half of the valence offsets were within 0.38 eV, but 19 missed by over 1 eV, and the worst by 3.9 eV. Sorted afterwards, those with a face that is said to be made neutral by a partly filled plane, or with a warning of a field, did no better than predicting no change, and those with a gap of over 6 eV were about 1.2 eV off. The work and the dipole are unchecked. About a fifth of the library was added after this comparison: most of its magnets, ordered alloys and semimetals, every crystal of over 24 atoms, and those with Pr, Nd or a noble gas.", "properties": {"valence offset": {"bar": "missed, with a mean error in a change of 0.92 eV, against a bar of 0.35 and 1.76 for predicting no change", "least_change_taken_as_resolved": "0.95 eV"}, "conduction offset": {"bar": "missed, with a mean error in a change of 0.70 eV, against a bar of 0.35 and 1.42 for predicting no change", "least_change_taken_as_resolved": "0.95 eV"}}}, "warnings": ["Only those faces of CaNb₂O₆ that have small cells were tried, so it may have one of lower energy.", "Nothing tests how far the two crystals would react in time, or whether this interface could be grown. Other faces, endings or oxygen contents can give very different values."], "substrate": {"formula": "CaNb2O6", "space_group": "Pbcn", "lattice_lengths_A": [14.981, 5.737, 5.206], "face": "(010)", "cells_in_the_ending": 1, "outer_planes_before_relaxing": "O₄, Nb₂O₂ at 0.5 Å, Ca₂ at 1.0 Å, Nb₂O₂ at 1.5 Å", "on_the_relaxed_bare_face": "each element's outermost atom lies at a depth of 0.0 Å for O, 1.0 Å for Ca and 1.0 Å for Nb", "hse06_gap_eV": 5.28, "r2scan_rvv10_gap_without_spin_orbit_coupling_eV": 4.18, "spin_orbit_coupling_included": true, "bare_ionisation_energy_eV": 8.64, "bare_electron_affinity_eV": 3.35}, "film": {"formula": "OsAs2", "space_group": "Pnnm", "lattice_lengths_A": [5.411, 6.197, 3.027], "face": "(010)", "cells_in_the_ending": 1, "outer_planes_before_relaxing": "As, Os at 0.8 Å, As at 1.7 Å", "on_the_relaxed_bare_face": "each element's outermost atom lies at a depth of 0.0 Å for As and 1.1 Å for Os", "note": "The lattice lengths are the unstrained crystal's, and the bare levels the strained film's.", "hse06_gap_eV": 1.25, "r2scan_rvv10_gap_without_spin_orbit_coupling_eV": 0.81, "spin_orbit_coupling_included": true, "bare_ionisation_energy_eV": 5.81, "bare_electron_affinity_eV": 4.56}, "fit": "5 cells of OsAs₂(010) on 1 of CaNb₂O₆(010), with [100] along [001], in 78.0 Å² and 246 atoms; the film is strained by −1.0% and −3.8% in the plane and +1.3% along its normal", "values": {"valence_offset_eV": 3.17, "conduction_offset_eV": -0.86, "work_of_separation_J_per_m2": 0.5, "shortest_distance_across_A": 1.9, "interface_dipole_eV": 0.34, "alignment": "straddling (type I), with the lower conduction edge in OsAs₂ and the higher valence edge in OsAs₂"}, "standard_errors": {}, "definitions": {"valence_offset_eV": "The film's valence edge less the substrate's.", "conduction_offset_eV": "The film's conduction edge less the substrate's.", "work_of_separation_J_per_m2": "The energy to part the interface into two relaxed slabs, with the film still strained.", "shortest_distance_across_A": "The shortest distance between an atom of the substrate and one of the film.", "interface_dipole_eV": "How far joining raises the film's levels against the substrate's, from where a common vacuum level puts them."}, "search": ["the learned potential PET-MAD, with D3's dispersion, relaxed 32 placings, and has a work of separation of 0.59 J/m² for this one", "CaNb₂O₆ ends, before relaxing and in one cell of its face, in O₄, Nb₂O₂ at 0.5 Å, Ca₂ at 1.0 Å, Nb₂O₂ at 1.5 Å", "OsAs₂ ends, before relaxing and in one cell of its face, in As, Os at 0.8 Å, As at 1.7 Å"], "other_endings": [], "bonding": "shortest distance across 1.90 Å (As–O, the film's atom first); contacts within 1.17 times their covalent radii and 0.7 Å of both atoms' shortest: As–O 1.3 per nm² at 1.90 Å, As–Nb 2.6 per nm² at 2.65–3.09 Å, As–Ca 1.3 per nm² at 2.95 Å", "structure": {"cell_A": [[5.206, 0.0, 0.0], [0.0, 14.981, 0.0], [0.0, 0.0, 60.48]], "symbols": "O O O O O O Nb Nb Ca Ca Nb Nb O O O O O O O O O O O O Nb Nb Ca Ca Nb Nb O O O O O O O O O O O O Nb Nb Ca Ca Nb Nb O O O O O O O O O O O O Nb Nb Ca Ca Nb Nb O O O O O O O O O O O O Nb Nb Ca Ca Nb Nb O O O O O O O O O O O O Nb Nb Ca Ca Nb Nb O O O O O O O O O O O O Nb Nb Ca Ca Nb Nb O O O O O O As Os As As Os As As Os As As Os As As Os As As Os As As Os As As Os As As Os As As Os As As Os As As Os As As Os As As Os As As Os As As Os As As Os As As Os As As Os As As Os As As Os As As Os As As Os As As Os As As Os As As Os As As Os As As Os As As Os As As Os As As Os As As Os As As Os As As Os As As Os As As Os As As Os As As Os As As Os As As Os As", "substrate_atoms": 126, "positions_from_the_learned_potential_A": [[2.27, 13.39, 7.82], [0.32, 1.59, 7.82], [3.01, 8.97, 8.06], [4.8, 6.01, 8.06], [4.85, 11.35, 8.26], [2.95, 3.64, 8.26], [1.14, 12.49, 8.85], [1.45, 2.49, 8.84], [1.3, 7.49, 8.83], [3.9, 14.98, 9.02], [3.77, 10.05, 9.24], [4.03, 4.93, 9.24], [2.17, 11.18, 9.76], [0.43, 3.8, 9.76], [0.38, 13.77, 9.86], [2.22, 1.21, 9.85], [0.05, 9.01, 9.9], [2.56, 5.98, 9.91], [5.18, 6.03, 10.75], [2.63, 8.95, 10.75], [4.76, 1.37, 10.88], [3.04, 13.61, 10.88], [3.14, 3.83, 11.15], [4.67, 11.15, 11.15], [1.46, 5.07, 11.46], [1.15, 9.91, 11.46], [1.3, 14.98, 11.66], [3.9, 7.49, 11.98], [4.15, 2.49, 12.14], [3.66, 12.5, 12.14], [0.61, 3.67, 12.49], [2.0, 11.31, 12.49], [2.09, 6.21, 12.68], [0.51, 8.78, 12.67], [2.68, 1.48, 12.84], [5.13, 13.5, 12.85], [2.54, 13.5, 13.62], [0.06, 1.48, 13.62], [3.09, 8.82, 13.77], [4.72, 6.16, 13.77], [4.56, 11.34, 14.02], [3.25, 3.64, 14.02], [1.04, 12.51, 14.31], [1.56, 2.47, 14.31], [1.3, 7.49, 14.52], [3.9, 0.0, 14.81], [3.64, 9.96, 15.03], [4.16, 5.02, 15.03], [1.96, 11.13, 15.31], [0.65, 3.85, 15.31], [0.49, 13.65, 15.56], [2.11, 1.33, 15.56], [5.15, 8.97, 15.71], [2.66, 6.01, 15.71], [0.06, 6.01, 16.49], [2.54, 8.97, 16.49], [4.72, 1.33, 16.64], [3.09, 13.65, 16.64], [3.25, 3.85, 16.89], [4.56, 11.13, 16.89], [1.56, 5.02, 17.17], [1.04, 9.96, 17.17], [1.3, 0.0, 17.39], [3.9, 7.49, 17.68], [4.16, 2.47, 17.89], [3.64, 12.51, 17.89], [0.65, 3.64, 18.18], [1.96, 11.34, 18.18], [2.11, 6.16, 18.43], [0.49, 8.82, 18.43], [2.66, 1.48, 18.58], [5.15, 13.5, 18.58], [2.54, 13.5, 19.36], [0.06, 1.48, 19.36], [3.09, 8.82, 19.51], [4.72, 6.16, 19.51], [4.56, 11.34, 19.76], [3.25, 3.64, 19.76], [1.04, 12.51, 20.04], [1.56, 2.47, 20.04], [1.3, 7.49, 20.26], [3.9, 0.0, 20.55], [3.64, 9.96, 20.76], [4.16, 5.02, 20.76], [1.96, 11.13, 21.05], [0.65, 3.85, 21.05], [0.49, 13.65, 21.29], [2.11, 1.33, 21.29], [5.15, 8.97, 21.45], [2.66, 6.01, 21.45], [0.06, 6.04, 22.24], [2.57, 8.97, 22.26], [4.71, 1.28, 22.38], [3.16, 13.68, 22.45], [3.22, 3.88, 22.57], [4.59, 11.13, 22.66], [1.55, 5.05, 22.9], [1.07, 9.97, 22.91], [1.29, 14.91, 23.05], [3.94, 7.5, 23.45], [4.06, 2.45, 23.54], [3.72, 12.52, 23.68], [0.53, 3.67, 23.89], [2.01, 11.37, 23.88], [2.15, 6.16, 24.18], [0.56, 8.84, 24.21], [2.43, 1.63, 24.11], [0.02, 13.47, 24.45], [2.66, 13.45, 25.2], [4.97, 1.57, 25.16], [3.28, 8.57, 25.51], [4.83, 6.13, 25.34], [4.75, 11.22, 25.57], [3.05, 3.75, 25.39], [1.19, 12.37, 25.87], [1.38, 2.51, 25.63], [1.34, 7.52, 26.0], [4.05, 14.81, 26.33], [3.96, 9.82, 26.59], [4.09, 4.9, 26.4], [2.23, 10.97, 26.56], [0.43, 3.86, 26.82], [0.56, 13.42, 27.23], [2.02, 1.25, 26.67], [0.09, 8.88, 27.58], [2.98, 6.18, 27.35], [0.17, 8.08, 52.66], [3.73, 9.58, 51.56], [1.93, 8.08, 50.87], [4.5, 9.58, 49.38], [1.04, 8.08, 48.55], [2.74, 9.58, 47.69], [0.17, 8.09, 46.28], [3.64, 9.57, 45.43], [1.9, 8.07, 44.57], [4.5, 9.56, 43.14], [1.03, 8.07, 42.29], [2.77, 9.59, 41.43], [0.17, 8.09, 40.01], [3.64, 9.57, 39.15], [1.9, 8.07, 38.3], [4.5, 9.56, 36.86], [1.03, 8.07, 36.01], [2.77, 9.59, 35.16], [0.18, 8.08, 33.67], [3.63, 9.59, 32.88], [1.9, 8.13, 31.89], [4.54, 9.71, 30.64], [1.02, 8.39, 29.62], [2.84, 9.81, 28.96], [0.17, 11.08, 52.66], [3.73, 12.57, 51.56], [1.93, 11.08, 50.87], [4.5, 12.58, 49.38], [1.04, 11.08, 48.55], [2.74, 12.57, 47.69], [0.17, 11.08, 46.28], [3.64, 12.57, 45.43], [1.9, 11.06, 44.57], [4.5, 12.56, 43.14], [1.03, 11.07, 42.29], [2.77, 12.59, 41.43], [0.17, 11.08, 40.01], [3.64, 12.57, 39.15], [1.9, 11.06, 38.3], [4.5, 12.56, 36.86], [1.03, 11.07, 36.01], [2.77, 12.59, 35.16], [0.13, 11.07, 33.77], [3.64, 12.59, 32.92], [1.89, 11.11, 32.1], [4.54, 12.63, 30.66], [1.12, 11.23, 29.91], [2.9, 12.63, 28.89], [0.17, 14.07, 52.66], [3.73, 0.59, 51.56], [1.93, 14.07, 50.87], [4.5, 0.59, 49.38], [1.04, 14.07, 48.55], [2.74, 0.59, 47.69], [0.17, 14.08, 46.28], [3.64, 0.58, 45.43], [1.9, 14.06, 44.57], [4.5, 0.58, 43.14], [1.03, 14.07, 42.29], [2.77, 0.6, 41.43], [0.17, 14.08, 40.01], [3.64, 0.58, 39.15], [1.9, 14.06, 38.3], [4.5, 0.58, 36.86], [1.03, 14.07, 36.01], [2.77, 0.6, 35.16], [0.16, 14.07, 33.76], [3.66, 0.58, 32.92], [1.91, 14.08, 32.06], [4.6, 0.55, 30.68], [1.13, 14.04, 29.85], [2.89, 0.53, 28.98], [0.17, 2.09, 52.66], [3.73, 3.58, 51.56], [1.93, 2.09, 50.87], [4.5, 3.59, 49.38], [1.04, 2.09, 48.55], [2.74, 3.59, 47.69], [0.17, 2.1, 46.28], [3.64, 3.58, 45.43], [1.9, 2.07, 44.57], [4.5, 3.57, 43.14], [1.03, 2.08, 42.29], [2.77, 3.6, 41.43], [0.17, 2.1, 40.01], [3.64, 3.58, 39.15], [1.9, 2.07, 38.3], [4.5, 3.57, 36.86], [1.03, 2.08, 36.01], [2.77, 3.6, 35.16], [0.14, 2.09, 33.77], [3.63, 3.57, 32.89], [1.9, 2.05, 32.09], [4.5, 3.45, 30.63], [1.16, 1.99, 29.88], [2.88, 3.46, 28.83], [0.17, 5.08, 52.66], [3.73, 6.58, 51.56], [1.93, 5.08, 50.87], [4.5, 6.58, 49.38], [1.04, 5.08, 48.55], [2.74, 6.58, 47.69], [0.17, 5.09, 46.28], [3.64, 6.57, 45.43], [1.9, 5.07, 44.57], [4.5, 6.57, 43.14], [1.03, 5.08, 42.29], [2.77, 6.59, 41.43], [0.17, 5.09, 40.01], [3.64, 6.57, 39.15], [1.9, 5.07, 38.3], [4.5, 6.57, 36.86], [1.03, 5.08, 36.01], [2.77, 6.59, 35.16], [0.13, 5.1, 33.72], [3.64, 6.6, 32.79], [1.89, 5.07, 32.03], [4.68, 6.56, 30.43], [1.1, 4.72, 29.85], [2.53, 6.52, 29.13]], "relaxed_positions_A": [[2.27, 13.39, 7.82], [0.32, 1.59, 7.82], [3.01, 8.97, 8.06], [4.8, 6.01, 8.06], [4.85, 11.35, 8.26], [2.95, 3.64, 8.26], [1.14, 12.49, 8.85], [1.45, 2.49, 8.84], [1.3, 7.49, 8.83], [3.9, 14.98, 9.02], [3.77, 10.05, 9.24], [4.03, 4.93, 9.24], [2.17, 11.18, 9.76], [0.43, 3.8, 9.76], [0.38, 13.77, 9.86], [2.22, 1.21, 9.85], [0.05, 9.01, 9.9], [2.56, 5.98, 9.91], [5.18, 6.03, 10.75], [2.63, 8.95, 10.75], [4.76, 1.37, 10.88], [3.04, 13.61, 10.88], [3.14, 3.83, 11.15], [4.67, 11.15, 11.15], [1.46, 5.07, 11.46], [1.15, 9.91, 11.46], [1.3, 14.98, 11.66], [3.9, 7.49, 11.98], [4.15, 2.49, 12.14], [3.66, 12.5, 12.14], [0.61, 3.67, 12.49], [2.0, 11.31, 12.49], [2.09, 6.21, 12.68], [0.51, 8.78, 12.67], [2.68, 1.48, 12.84], [5.13, 13.5, 12.85], [2.54, 13.5, 13.62], [0.06, 1.48, 13.62], [3.09, 8.82, 13.77], [4.72, 6.16, 13.77], [4.56, 11.34, 14.02], [3.25, 3.64, 14.02], [1.04, 12.51, 14.31], [1.56, 2.47, 14.31], [1.3, 7.49, 14.52], [3.9, 0.0, 14.81], [3.64, 9.96, 15.03], [4.16, 5.02, 15.03], [1.96, 11.13, 15.31], [0.65, 3.85, 15.31], [0.49, 13.65, 15.56], [2.11, 1.33, 15.56], [5.15, 8.97, 15.71], [2.66, 6.01, 15.71], [0.06, 6.01, 16.49], [2.54, 8.97, 16.49], [4.72, 1.33, 16.64], [3.09, 13.65, 16.64], [3.25, 3.85, 16.89], [4.56, 11.13, 16.89], [1.56, 5.02, 17.17], [1.04, 9.96, 17.17], [1.3, 0.0, 17.39], [3.9, 7.49, 17.68], [4.16, 2.47, 17.89], [3.64, 12.51, 17.89], [0.65, 3.64, 18.18], [1.96, 11.34, 18.18], [2.11, 6.16, 18.43], [0.49, 8.82, 18.43], [2.66, 1.48, 18.58], [5.15, 13.5, 18.58], [2.54, 13.5, 19.36], [0.06, 1.48, 19.36], [3.09, 8.82, 19.51], [4.72, 6.16, 19.51], [4.56, 11.34, 19.76], [3.25, 3.64, 19.76], [1.04, 12.51, 20.04], [1.56, 2.47, 20.04], [1.3, 7.49, 20.26], [3.9, 0.0, 20.55], [3.64, 9.96, 20.76], [4.16, 5.02, 20.76], [1.96, 11.13, 21.05], [0.65, 3.85, 21.05], [0.49, 13.65, 21.29], [2.11, 1.33, 21.29], [5.15, 8.97, 21.45], [2.66, 6.01, 21.45], [0.06, 6.03, 22.23], [2.56, 8.97, 22.25], [4.7, 1.27, 22.39], [3.14, 13.67, 22.4], [3.22, 3.88, 22.57], [4.59, 11.14, 22.64], [1.55, 5.03, 22.92], [1.05, 9.98, 22.92], [1.3, 14.91, 23.09], [3.93, 7.5, 23.47], [4.04, 2.44, 23.56], [3.7, 12.54, 23.66], [0.54, 3.67, 23.89], [2.0, 11.36, 23.85], [2.14, 6.16, 24.18], [0.53, 8.84, 24.21], [2.43, 1.63, 24.12], [-0.02, 13.52, 24.4], [2.61, 13.5, 25.12], [4.97, 1.6, 25.17], [3.21, 8.61, 25.46], [4.81, 6.14, 25.34], [4.7, 11.29, 25.5], [3.04, 3.75, 25.39], [1.15, 12.4, 25.84], [1.37, 2.54, 25.68], [1.32, 7.52, 26.04], [4.02, 14.82, 26.32], [3.91, 9.86, 26.53], [4.07, 4.91, 26.42], [2.16, 11.01, 26.55], [0.43, 3.88, 26.84], [0.55, 13.44, 27.2], [1.96, 1.23, 26.68], [0.07, 8.95, 27.43], [2.98, 6.19, 27.35], [0.21, 8.06, 52.71], [3.77, 9.55, 51.61], [1.96, 8.06, 50.92], [4.53, 9.56, 49.43], [1.08, 8.06, 48.6], [2.78, 9.56, 47.74], [0.2, 8.07, 46.33], [3.67, 9.55, 45.47], [1.94, 8.04, 44.62], [4.54, 9.54, 43.19], [1.07, 8.05, 42.34], [2.8, 9.57, 41.48], [0.2, 8.07, 40.05], [3.67, 9.55, 39.2], [1.94, 8.04, 38.35], [4.54, 9.54, 36.91], [1.07, 8.05, 36.06], [2.8, 9.57, 35.2], [0.2, 8.05, 33.72], [3.67, 9.56, 32.92], [1.94, 8.1, 31.96], [4.58, 9.65, 30.68], [1.09, 8.37, 29.71], [2.9, 9.74, 28.98], [0.21, 11.05, 52.71], [3.77, 12.55, 51.61], [1.96, 11.05, 50.92], [4.53, 12.55, 49.43], [1.08, 11.05, 48.6], [2.78, 12.55, 47.74], [0.2, 11.06, 46.33], [3.67, 12.54, 45.47], [1.94, 11.04, 44.62], [4.54, 12.54, 43.19], [1.07, 11.05, 42.34], [2.8, 12.56, 41.48], [0.2, 11.06, 40.05], [3.67, 12.54, 39.2], [1.94, 11.04, 38.35], [4.54, 12.54, 36.91], [1.07, 11.05, 36.06], [2.8, 12.56, 35.2], [0.18, 11.05, 33.8], [3.68, 12.57, 32.96], [1.94, 11.08, 32.12], [4.58, 12.6, 30.69], [1.16, 11.17, 29.94], [2.94, 12.6, 28.9], [0.21, 14.05, 52.71], [3.77, 0.57, 51.61], [1.96, 14.05, 50.92], [4.53, 0.57, 49.43], [1.08, 14.05, 48.6], [2.78, 0.57, 47.74], [0.2, 14.06, 46.33], [3.67, 0.56, 45.47], [1.94, 14.04, 44.62], [4.54, 0.55, 43.19], [1.07, 14.04, 42.34], [2.8, 0.58, 41.48], [0.2, 14.06, 40.05], [3.67, 0.56, 39.2], [1.94, 14.04, 38.35], [4.54, 0.55, 36.91], [1.07, 14.04, 36.06], [2.8, 0.58, 35.2], [0.21, 14.04, 33.8], [3.69, 0.55, 32.97], [1.96, 14.05, 32.1], [4.62, 0.52, 30.73], [1.19, 14.03, 29.9], [2.97, 0.51, 29.0], [0.21, 2.07, 52.71], [3.77, 3.56, 51.61], [1.96, 2.06, 50.92], [4.53, 3.56, 49.43], [1.08, 2.06, 48.6], [2.78, 3.56, 47.74], [0.2, 2.07, 46.33], [3.67, 3.56, 45.47], [1.94, 2.05, 44.62], [4.54, 3.55, 43.19], [1.07, 2.06, 42.34], [2.8, 3.58, 41.48], [0.2, 2.07, 40.05], [3.67, 3.56, 39.2], [1.94, 2.05, 38.35], [4.54, 3.55, 36.91], [1.07, 2.06, 36.06], [2.8, 3.58, 35.2], [0.19, 2.06, 33.8], [3.67, 3.53, 32.94], [1.95, 2.03, 32.12], [4.54, 3.42, 30.67], [1.2, 1.93, 29.92], [2.93, 3.43, 28.88], [0.21, 5.06, 52.71], [3.77, 6.56, 51.61], [1.96, 5.06, 50.92], [4.53, 6.56, 49.43], [1.08, 5.06, 48.6], [2.78, 6.56, 47.74], [0.2, 5.07, 46.33], [3.67, 6.55, 45.47], [1.94, 5.05, 44.62], [4.54, 6.55, 43.19], [1.07, 5.06, 42.34], [2.8, 6.57, 41.48], [0.2, 5.07, 40.05], [3.67, 6.55, 39.2], [1.94, 5.05, 38.35], [4.54, 6.55, 36.91], [1.07, 5.06, 36.06], [2.8, 6.57, 35.2], [0.17, 5.07, 33.76], [3.67, 6.57, 32.84], [1.93, 5.03, 32.06], [4.73, 6.54, 30.46], [1.14, 4.68, 29.88], [2.54, 6.49, 29.18]], "largest_force_eV_per_A": 0.058}, "run_times": ["structure search with the learned potential PET-MAD and D3 (246 atoms): 721 s on 16 vCPUs (AMD EPYC).", "r²SCAN+rVV10 potentials and edges of a bulk crystal in our DFT code, 2 runs (6 to 36 atoms): 11 to 12 s each on 16 vCPUs (AMD EPYC, Intel Xeon).", "HSE06 band edges of a bulk crystal in our DFT code (36 atoms): 21 s on 60 vCPUs (AMD EPYC).", "HSE06 band edges of a bulk crystal in our DFT code (6 atoms): 9 s on 16 vCPUs (AMD EPYC).", "r²SCAN+rVV10 relaxation of a slab in our DFT code, 4 runs (120 to 246 atoms): 299 to 4,010 s each on 16 vCPUs (AMD EPYC, Intel Xeon).", "r²SCAN+rVV10 single point of a slab in our DFT code, 3 runs (120 to 246 atoms): 64 to 560 s each on 16 vCPUs (AMD EPYC)."]}